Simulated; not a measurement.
{"title": "Li dissolved in ordered Ta₄N₃", "series": ["Guests in ordered Ta₄N₃, between the sites", "Guests in ordered Ta₄N₃, on the Ta site", "Li in conducting nitrides, between the sites", "Li in conducting nitrides, on a metal's site"], "method": "Plane-wave PAW DFT in our DFT code, in a neutral periodic cell of the ideal crystal, of fixed size, at 0 K, with no zero-point energy or spin–orbit coupling. The learned potential PET-MAD-S 1.6 proposed starting structures, and gives none of the values. r²SCAN relaxed them with quicker settings: a 2×2×2 k-mesh, a smearing of 0.2 eV, coarser grids, larger cores for a host's late metals, and plane waves that fade out around 390 eV. r²SCAN's energies are single points at those structures, on a 6×6×6 mesh (interpolated from a coarser one) with that cutoff at 510 eV and a search for lower electronic and magnetic states, and are extrapolated from a smearing of 0.1 eV to none. PBEsol, RPBE and optB86b-vdW gave single points on the coarse mesh, with spin only where r²SCAN has moments and with those structures stretched to each one's own lattice, and take r²SCAN's correction for the mesh. Tantalum has 13 valence electrons.", "definitions": "A solution energy is that of putting one guest atom in the crystal, and is positive where that costs energy. The guest comes from body-centred cubic Li. A removed host atom joins its own pure element (body-centred cubic Ta; N₂ gas), so energies for different sites aren't for one equilibrium. A relaxation volume is by how much the defect would swell the crystal at a fixed shape (which the bulk modulus also assumes), from the cell's pressure. The strain energy is roughly what that swelling would take off the solution energy, and hasn't been taken off.", "known_errors": "These solution energies haven't been checked against measurements. In tests, a final mesh 1.6 times as dense moved 9 solution energies by 0.03 eV on average (0.9% of their size, and 0.06 eV at most). Cells of twice the size moved 15 solution energies by 0.05 eV on average (1.4% of their size, and 0.19 eV at most). VASP in our DFT code's place moved 9 solution energies by 0.01 eV on average (0.3% of their size, and 0.03 eV at most).", "host": {"name": "ordered Ta₄N₃", "structure": "Nb₄N₃ type, which is rock salt with ordered vacancies on a quarter of the nitrogen sites", "space_group": "I4/mmm (139)", "r²SCAN lattice constants, Å": [4.381, 4.381, 8.578], "r²SCAN bulk modulus, GPa": 324, "supercell": "112 sites, at least 12.26 Å from their images", "formation energy, eV per atom": {"r²SCAN": -1.06, "PBEsol": -1.1, "RPBE": -0.75, "optB86b-vdW": -1.09}, "r²SCAN mean Bader charges, e": {"Ta": 1.41, "N": -1.89}}, "sites": {"on the Ta site": {"solution energy, eV": {"against pure Ta": {"r²SCAN": -0.72, "PBEsol": -0.26, "RPBE": -0.75, "optB86b-vdW": -0.44}}, "agreement": "r²SCAN, PBEsol, RPBE and optB86b-vdW put it from -0.75 to -0.26 eV, a spread of 68% of r²SCAN's value.", "in r²SCAN": {"guest's nearest atoms' distances, Å": {"N": [2.15, 2.16, 2.16, 2.16, 2.24]}, "guest's Bader charge, e": 0.89, "guest's Bader volume, Å³": 2.9, "guest's moment, μB": 0.0, "relaxation volume, Å³": -2.6, "those distances in the perfect crystal, Å": {"N": [2.2, 2.2, 2.2, 2.2, 2.3]}, "guest's distance from the site, Å": 0.14, "largest move of a host atom, Å": 0.08, "strain energy of the fixed cell, eV": 0.01, "atoms around the guest (x y z from it, Å)": "N 0.00 -2.15 0.00; N -2.16 0.00 0.00; N 2.16 0.00 0.00; N 0.00 2.16 0.00; N 0.00 0.00 2.24; Ta 0.00 -2.16 2.13; Ta -2.17 0.00 2.13; Ta 2.17 0.00 2.13; Ta 0.00 2.17 2.13; Ta -2.16 -2.16 0.15; Ta 2.16 -2.16 0.15; Ta -2.16 2.16 0.15; Ta 2.16 2.16 0.15; Ta 0.00 -2.24 -2.13; Ta -2.24 0.00 -2.13; Ta 2.24 0.00 -2.13; Ta 0.00 2.24 -2.13", "each Wyckoff site's energy over the lowest, with the quicker settings, eV": [["4c", 1.2], ["4e", 0.0]]}}, "added, as an interstitial": {"solution energy, eV": {"r²SCAN": 3.96, "PBEsol": 3.7, "RPBE": 3.78, "optB86b-vdW": 3.7}, "agreement": "r²SCAN, PBEsol, RPBE and optB86b-vdW put it from 3.70 to 3.96 eV, a spread of 7% of r²SCAN's value.", "in r²SCAN": {"form": "The guest lies off the sites, 1.99 Å from the nearest.", "guest's nearest atoms' distances, Å": {"Ta": [2.22, 2.22, 2.29, 2.29, 2.29, 2.29]}, "guest's Bader charge, e": 0.71, "guest's Bader volume, Å³": 2.1, "guest's moment, μB": 0.0, "relaxation volume, Å³": 6.9, "atoms around the guest (x y z from it, Å)": "Ta 0.00 0.00 -2.22; Ta 0.00 0.00 2.22; Ta 0.00 -2.29 0.00; Ta 2.29 0.00 0.00; Ta 0.00 2.29 0.00; Ta -2.29 0.00 0.00; N 2.21 0.00 2.14; N 0.00 -2.21 2.14; N 0.00 2.21 2.14; N 0.00 -2.21 -2.14; N -2.21 0.00 2.14; N -2.21 0.00 -2.14; N 0.00 2.21 -2.14; N 2.21 0.00 -2.14; N 2.19 -2.19 0.00; N 2.19 2.19 0.00; N -2.19 -2.19 0.00; N -2.19 2.19 0.00", "strain energy of the fixed cell, eV": 0.04}}}, "notes_on_the_results": {"doubts": ["In r²SCAN this ideal crystal would gain by forming vacancies at any chemical potentials, so a real one probably differs from it, and nothing is given for an equilibrium."]}, "run_times": ["r²SCAN relaxation of the perfect supercell, in our DFT code (112 atoms): 73 s on 16 vCPUs (AMD EPYC).", "r²SCAN single points at the full cutoff, on the fine mesh with a search for lower electronic states, and on the coarse mesh, in our DFT code, 2 runs (112 to 113 atoms): 1,028 to 2,829 s each on 16 vCPUs (AMD EPYC, Intel Xeon).", "single points in PBEsol, RPBE, optB86b-vdW, in our DFT code, 3 runs (112 to 113 atoms): 108 to 675 s each on 8 vCPUs (AMD EPYC, AMD EPYC 9755, Intel Xeon).", "relaxations of a reference crystal or molecule in each functional, in our DFT code, 8 runs (1 to 7 atoms): 4 to 128 s each on 8 vCPUs (AMD EPYC).", "a search for single sites' forms with the learned potential PET-MAD-S 1.6, which only proposes structures (112 atoms): 137 s on 4 vCPUs (Intel Xeon).", "r²SCAN relaxations of one site, in our DFT code (112 atoms): 233 s on 8 vCPUs (AMD EPYC).", "r²SCAN single points at the full cutoff, on the fine mesh with a search for lower electronic states, and on the coarse mesh, in our DFT code, 3 runs (112 to 113 atoms): 1,027 to 1,893 s each on 32 vCPUs (Intel Xeon).", "a search for forms and paths with the learned potential PET-MAD-S 1.6, which only proposes structures, 2 runs (113 atoms): 1,477 to 2,667 s each on 8 vCPUs (AMD EPYC).", "a stretch of the search for the lowest path, which is many r²SCAN relaxations and elastic bands, in our DFT code, 2 runs (113 atoms): 1,346 to 3,375 s each on 16 vCPUs (Intel Xeon)."]}